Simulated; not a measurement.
{"material": "P-3m1 HfS₂(0001) on I4₁/amd TbAsO₄(100)", "family": "junctions of semiconductors and insulators", "design": {"substrate": "TbAsO4", "film": "HfS2", "fit": 1}, "method": "One abrupt interface between two stoichiometric slabs in vacuum, at 0 K, with the film strained to the substrate. Indices are on the axes of each space group's standard setting. Each crystal was relaxed beforehand in r²SCAN+rVV10 in VASP. The learned potential PET-MAD ranked its faces and endings, and with D3 chose the arrangement, and but for magnetic metals and some other magnets set the film's thinning and inner displacements and each slab's far face, which DFT holds as they are. r²SCAN+rVV10 in our DFT code (PAW, 480 eV, dipole correction) relaxed up to 6 Å on each side of the interface, and the same atoms of each slab alone, for up to three pairs of endings. The values are those of the pair with the highest work of separation less the cost of its two cuts, which is the potential's less what the bare slabs gain in DFT. Band edges are those of the unstrained bulk crystals in HSE06, plus any spin–orbit shift from r²SCAN in VASP, lined up by the atoms' potentials in each slab's middle, and followed to the interface along any field there.", "check_against_measurements": {"summary": "The valence offsets were compared with published measurements on 103 pairs, whatever face was measured, and the conduction offsets on 40, many of them derived from measured gaps. They were 0.91 and 0.93 eV off (root mean square). Half of the valence offsets were within 0.38 eV, but 19 missed by over 1 eV, and the worst by 3.9 eV. Sorted afterwards, those with a face that is said to be made neutral by a partly filled plane, or with a warning of a field, did no better than predicting no change, and those with a gap of over 6 eV were about 1.2 eV off. The work and the dipole are unchecked. About a fifth of the library was added after this comparison: most of its magnets, ordered alloys and semimetals, every crystal of over 24 atoms, and those with Pr, Nd or a noble gas.", "properties": {"valence offset": {"bar": "missed, with a mean error in a change of 0.92 eV, against a bar of 0.35 and 1.76 for predicting no change", "least_change_taken_as_resolved": "0.95 eV"}, "conduction offset": {"bar": "missed, with a mean error in a change of 0.70 eV, against a bar of 0.35 and 1.42 for predicting no change", "least_change_taken_as_resolved": "0.95 eV"}}}, "known_limit": "Where our DFT code holds a lanthanide's 4f shell in the core, it uses pslibrary's PAW files with an added f projector. That projector was set by agreement with VASP, so a repeat in VASP isn't wholly independent.", "warnings": ["The 4f electrons of Tb are held in the core, as for a trivalent atom, by pslibrary's PAW files with an added f projector that was set by agreement with VASP.", "Nothing tests how far the two crystals would react in time, or whether this interface could be grown. Other faces, endings or oxygen contents can give very different values."], "substrate": {"formula": "TbAsO4", "space_group": "I4_1/amd", "lattice_lengths_A": [7.066, 7.066, 6.319], "face": "(100)", "cells_in_the_ending": 1, "outer_planes_before_relaxing": "O₂, Tb₂As₂O₄ at 1.3 Å, O₂ at 2.6 Å", "on_the_relaxed_bare_face": "each element's outermost atom lies at a depth of 0.0 Å for O, 1.2 Å for As and 1.3 Å for Tb", "hse06_gap_eV": 6.0, "r2scan_rvv10_gap_without_spin_orbit_coupling_eV": 4.71, "spin_orbit_coupling_included": true, "bare_ionisation_energy_eV": 9.03, "bare_electron_affinity_eV": 3.03}, "film": {"formula": "HfS2", "space_group": "P-3m1", "lattice_lengths_A": [3.63, 3.63, 5.885], "face": "(0001)", "cells_in_the_ending": 1, "outer_planes_before_relaxing": "S, Hf at 1.4 Å, S at 2.9 Å", "on_the_relaxed_bare_face": "each element's outermost atom lies at a depth of 0.0 Å for S and 1.5 Å for Hf", "note": "The lattice lengths are the unstrained crystal's, and the bare levels the strained film's.", "hse06_gap_eV": 1.85, "r2scan_rvv10_gap_without_spin_orbit_coupling_eV": 1.33, "spin_orbit_coupling_included": true, "bare_ionisation_energy_eV": 6.79, "bare_electron_affinity_eV": 4.94}, "fit": "4 cells of HfS₂(0001) on 1 of TbAsO₄(100), with [1-100] along [001], in 44.6 Å² and 120 atoms; the film is strained by +0.5% and −2.7% in the plane and +0.9% along its normal", "values": {"valence_offset_eV": 2.04, "conduction_offset_eV": -2.11, "work_of_separation_J_per_m2": 0.34, "shortest_distance_across_A": 2.93, "interface_dipole_eV": -0.2, "alignment": "straddling (type I), with the lower conduction edge in HfS₂ and the higher valence edge in HfS₂"}, "standard_errors": {}, "definitions": {"valence_offset_eV": "The film's valence edge less the substrate's.", "conduction_offset_eV": "The film's conduction edge less the substrate's.", "work_of_separation_J_per_m2": "The energy to part the interface into two relaxed slabs, with the film still strained.", "shortest_distance_across_A": "The shortest distance between an atom of the substrate and one of the film.", "interface_dipole_eV": "How far joining raises the film's levels against the substrate's, from where a common vacuum level puts them."}, "search": ["the learned potential PET-MAD, with D3's dispersion, relaxed 32 placings, and has a work of separation of 0.37 J/m² for this one", "TbAsO₄ ends, before relaxing and in one cell of its face, in O₂, Tb₂As₂O₄ at 1.3 Å, O₂ at 2.6 Å", "HfS₂ ends, before relaxing and in one cell of its face, in S, Hf at 1.4 Å, S at 2.9 Å", "the potential has no spin, and was given Y in place of Tb"], "other_endings": [], "bonding": "shortest distance across 2.93 Å (S–O, the film's atom first); contacts within 1.17 times their covalent radii and 0.7 Å of both atoms' shortest: S–Tb 2.2 per nm² at 3.50 Å", "structure": {"cell_A": [[6.319, 0.0, 0.0], [0.0, 7.066, 0.0], [0.0, 0.0, 57.6]], "symbols": "O O Tb Tb As As O O O O O O O O Tb Tb As As O O O O O O O O Tb Tb As As O O O O O O O O Tb Tb As As O O O O O O O O Tb Tb As As O O O O O O O O Tb Tb As As O O O O O O S Hf S S Hf S S Hf S S Hf S S Hf S S Hf S S Hf S S Hf S S Hf S S Hf S S Hf S S Hf S S Hf S S Hf S S Hf S S Hf S", "substrate_atoms": 72, "positions_from_the_learned_potential_A": [[5.15, 3.53, 7.27], [5.91, 0.0, 7.27], [1.49, 0.0, 8.6], [3.24, 3.53, 8.6], [0.0, 3.53, 8.45], [4.73, 7.07, 8.45], [1.16, 2.27, 8.44], [3.58, 1.26, 8.45], [1.16, 4.79, 8.44], [3.58, 5.81, 8.45], [5.76, 0.0, 9.83], [5.3, 3.53, 9.83], [2.04, 7.06, 10.78], [2.69, 3.54, 10.78], [4.76, 3.53, 12.04], [6.3, 0.0, 12.04], [3.16, 0.0, 12.05], [1.58, 3.53, 12.06], [4.25, 5.78, 12.06], [0.49, 4.82, 12.06], [4.24, 1.29, 12.06], [0.49, 2.25, 12.06], [2.68, 3.53, 13.33], [2.06, 0.0, 13.33], [5.22, 3.53, 14.29], [5.84, 0.0, 14.29], [1.58, 7.07, 15.58], [3.16, 3.53, 15.58], [0.0, 3.53, 15.58], [4.74, 0.0, 15.58], [1.1, 2.25, 15.58], [3.64, 1.29, 15.58], [1.1, 4.82, 15.58], [3.64, 5.78, 15.58], [5.84, 0.0, 16.87], [5.22, 3.53, 16.87], [2.06, 7.07, 17.82], [2.68, 3.53, 17.82], [4.74, 3.53, 19.11], [0.0, 0.0, 19.11], [3.16, 0.0, 19.11], [1.58, 3.53, 19.11], [4.26, 5.78, 19.11], [0.48, 4.82, 19.11], [4.26, 1.29, 19.11], [0.48, 2.25, 19.11], [2.68, 3.53, 20.4], [2.06, 0.0, 20.4], [5.22, 3.53, 21.36], [5.84, 0.0, 21.36], [1.59, 0.0, 22.64], [3.15, 3.53, 22.63], [6.32, 3.53, 22.63], [4.75, 7.07, 22.64], [1.09, 2.25, 22.63], [3.66, 1.29, 22.63], [1.09, 4.82, 22.63], [3.66, 5.78, 22.63], [5.85, 0.0, 23.92], [5.21, 3.53, 23.91], [2.14, 7.06, 24.85], [2.62, 3.54, 24.83], [4.67, 3.53, 26.11], [0.07, 7.06, 26.13], [3.17, 7.06, 26.21], [1.57, 3.53, 26.19], [4.31, 5.8, 26.24], [0.43, 4.79, 26.2], [4.31, 1.26, 26.23], [0.43, 2.26, 26.2], [2.73, 3.53, 27.37], [2.0, 7.06, 27.39], [5.22, 5.29, 50.33], [4.15, 3.52, 48.87], [6.24, 3.52, 47.42], [5.17, 5.29, 44.41], [4.11, 3.53, 42.96], [6.2, 3.53, 41.5], [5.17, 5.29, 38.47], [4.11, 3.53, 37.02], [6.2, 3.53, 35.56], [5.15, 5.3, 32.57], [4.03, 3.53, 31.15], [6.1, 3.53, 29.61], [5.22, 1.76, 50.33], [4.15, 7.05, 48.87], [6.24, 7.06, 47.42], [5.17, 1.76, 44.41], [4.11, 7.06, 42.96], [6.2, 7.06, 41.5], [5.17, 1.76, 38.47], [4.11, 7.06, 37.02], [6.2, 7.06, 35.56], [5.15, 1.76, 32.57], [4.03, 7.06, 31.15], [6.1, 7.06, 29.6], [2.06, 7.06, 50.33], [0.99, 5.28, 48.87], [3.08, 5.29, 47.42], [2.01, 7.06, 44.41], [0.95, 5.29, 42.96], [3.04, 5.29, 41.5], [2.01, 7.06, 38.47], [0.95, 5.29, 37.02], [3.04, 5.29, 35.56], [1.91, 7.06, 32.55], [0.89, 5.29, 31.06], [3.0, 5.3, 29.7], [2.06, 3.52, 50.33], [0.99, 1.75, 48.87], [3.08, 1.76, 47.42], [2.01, 3.53, 44.41], [0.95, 1.76, 42.96], [3.04, 1.76, 41.5], [2.01, 3.53, 38.47], [0.95, 1.76, 37.02], [3.04, 1.76, 35.56], [1.92, 3.53, 32.54], [0.89, 1.76, 31.06], [3.0, 1.76, 29.7]], "relaxed_positions_A": [[5.15, 3.53, 7.27], [5.91, 0.0, 7.27], [1.49, 0.0, 8.6], [3.24, 3.53, 8.6], [0.0, 3.53, 8.45], [4.73, 7.07, 8.45], [1.16, 2.27, 8.44], [3.58, 1.26, 8.45], [1.16, 4.79, 8.44], [3.58, 5.81, 8.45], [5.76, 0.0, 9.83], [5.3, 3.53, 9.83], [2.04, 7.06, 10.78], [2.69, 3.54, 10.78], [4.76, 3.53, 12.04], [6.3, 0.0, 12.04], [3.16, 0.0, 12.05], [1.58, 3.53, 12.06], [4.25, 5.78, 12.06], [0.49, 4.82, 12.06], [4.24, 1.29, 12.06], [0.49, 2.25, 12.06], [2.68, 3.53, 13.33], [2.06, 0.0, 13.33], [5.22, 3.53, 14.29], [5.84, 0.0, 14.29], [1.58, 7.07, 15.58], [3.16, 3.53, 15.58], [0.0, 3.53, 15.58], [4.74, 0.0, 15.58], [1.1, 2.25, 15.58], [3.64, 1.29, 15.58], [1.1, 4.82, 15.58], [3.64, 5.78, 15.58], [5.84, 0.0, 16.87], [5.22, 3.53, 16.87], [2.06, 7.07, 17.82], [2.68, 3.53, 17.82], [4.74, 3.53, 19.11], [0.0, 0.0, 19.11], [3.16, 0.0, 19.11], [1.58, 3.53, 19.11], [4.26, 5.78, 19.11], [0.48, 4.82, 19.11], [4.26, 1.29, 19.11], [0.48, 2.25, 19.11], [2.68, 3.53, 20.4], [2.06, 0.0, 20.4], [5.22, 3.53, 21.36], [5.84, 0.0, 21.36], [1.6, -0.0, 22.64], [3.15, 3.53, 22.63], [6.31, 3.53, 22.64], [4.75, 7.07, 22.64], [1.08, 2.25, 22.63], [3.66, 1.29, 22.64], [1.08, 4.82, 22.63], [3.66, 5.78, 22.64], [5.85, -0.0, 23.92], [5.21, 3.53, 23.92], [2.14, 7.06, 24.86], [2.62, 3.53, 24.85], [4.68, 3.53, 26.11], [0.07, 7.06, 26.14], [3.17, 7.06, 26.23], [1.58, 3.53, 26.2], [4.31, 5.8, 26.26], [0.43, 4.79, 26.22], [4.31, 1.26, 26.26], [0.43, 2.27, 26.22], [2.73, 3.53, 27.4], [2.01, 7.06, 27.42], [5.2, 5.29, 50.33], [4.13, 3.52, 48.88], [6.22, 3.52, 47.43], [5.16, 5.29, 44.42], [4.09, 3.53, 42.96], [6.18, 3.53, 41.51], [5.16, 5.29, 38.48], [4.09, 3.53, 37.02], [6.18, 3.53, 35.57], [5.13, 5.29, 32.58], [4.03, 3.53, 31.15], [6.1, 3.53, 29.62], [5.2, 1.76, 50.33], [4.13, 7.05, 48.88], [6.22, 7.06, 47.43], [5.16, 1.76, 44.42], [4.09, 7.06, 42.96], [6.18, 7.06, 41.51], [5.16, 1.76, 38.48], [4.09, 7.06, 37.02], [6.18, 7.06, 35.57], [5.13, 1.76, 32.58], [4.02, 7.06, 31.16], [6.1, 7.06, 29.62], [2.04, 7.06, 50.33], [0.97, 5.29, 48.88], [3.06, 5.29, 47.43], [2.0, 7.06, 44.42], [0.93, 5.29, 42.96], [3.02, 5.29, 41.51], [2.0, 7.06, 38.48], [0.93, 5.29, 37.02], [3.02, 5.29, 35.57], [1.9, 7.06, 32.57], [0.89, 5.3, 31.08], [2.99, 5.3, 29.71], [2.04, 3.53, 50.33], [0.97, 1.75, 48.88], [3.06, 1.76, 47.43], [2.0, 3.53, 44.42], [0.93, 1.76, 42.96], [3.02, 1.76, 41.51], [2.0, 3.53, 38.48], [0.93, 1.76, 37.02], [3.02, 1.76, 35.57], [1.91, 3.53, 32.56], [0.89, 1.76, 31.08], [2.99, 1.76, 29.71]], "largest_force_eV_per_A": 0.051}, "run_times": ["structure search with the learned potential PET-MAD and D3 (120 atoms): 324 s on 16 vCPUs (AMD EPYC).", "r²SCAN+rVV10 potentials and edges of a bulk crystal in our DFT code, 2 runs (3 to 12 atoms): 5 to 10 s each on 16 vCPUs (AMD EPYC).", "HSE06 band edges of a bulk crystal in our DFT code (12 atoms): 72 s on 16 vCPUs (AMD EPYC).", "HSE06 band edges of a bulk crystal in our DFT code (3 atoms): 8 s on 16 vCPUs (AMD EPYC).", "r²SCAN+rVV10 relaxation of a slab in our DFT code, 3 runs (48 to 120 atoms): 36 to 141 s each on 16 vCPUs (AMD EPYC, Intel Xeon).", "r²SCAN+rVV10 single point of a slab in our DFT code, 3 runs (48 to 120 atoms): 48 to 140 s each on 16 vCPUs (AMD EPYC, Intel Xeon)."]}